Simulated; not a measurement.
{"series": "Knocking atoms off bare Cu(110), then modified (added Cl: 12 in the cell, or 16.7 per nm²), along the normal", "what_changes": "the kicked atoms", "about": "These values are gathered from the members' own records, and the series may have further members that aren't given here. A pair of members is compared in the methods that have both. The methods disagree on it if two put it in opposite orders, each by more than any stated margin, and it's otherwise too close to tell if one is within that margin. Signs are counted likewise. A percentage is null where the mean size is within the margin. Agreement between methods doesn't show that they're right.", "quantities": [{"quantity": "the frozen removal energy, in eV", "methods_and_checks": ["In VASP, on few k-points. The energy to take the kicked atoms far away with every atom frozen, theirs and the slab's, as single points on the r²SCAN structure. The slab and the free atoms are each neutral, and each the lowest that a few starting spins led to. The other methods start from r²SCAN's electronic states, and only rVV10 has long-range dispersion. Nothing relaxes, so it's more than a desorption energy. It can't be measured."], "members": [{"member": "Cl from atom 73, with 2 bonds to Cu", "note": "Its own record lists doubts.", "r²SCAN": 4.48, "r²SCAN+rVV10": 4.66, "PBEsol": 4.71, "RPBE": 3.82}, {"member": "Cu from atom 42, with 6 bonds to Cl and Cu", "note": "Its own record lists doubts.", "r²SCAN": 4.37, "r²SCAN+rVV10": 4.58, "PBEsol": 4.52, "RPBE": 3.08}, {"member": "CuCl from atom 42, with 7 bonds to Cl and Cu", "r²SCAN": 4.14, "r²SCAN+rVV10": 4.53, "PBEsol": 4.22, "RPBE": 2.37}], "agreement": {"margin": 0.1, "all methods": {"on_each_member's_sign": {"agree": 3, "disagree": 0}, "on_each_pair's_order": {"agree": 1, "disagree": 0, "too_close_to_tell": 2}}, "r²SCAN+rVV10 against r²SCAN": {"on_each_member's_sign": {"agree": 3, "disagree": 0}, "on_each_pair's_order": {"agree": 1, "disagree": 0, "too_close_to_tell": 2}, "mean_difference": 0.26, "mean_absolute_difference_as_percent_of_the_mean_size": 6.0, "mean_absolute_difference_in_changes_between_members_as_percent_of_their_mean_size": 61.8}, "PBEsol against r²SCAN": {"on_each_member's_sign": {"agree": 3, "disagree": 0}, "on_each_pair's_order": {"agree": 3, "disagree": 0}, "mean_difference": 0.153, "mean_absolute_difference_as_percent_of_the_mean_size": 3.5, "mean_absolute_difference_in_changes_between_members_as_percent_of_their_mean_size": 44.1}, "RPBE against r²SCAN": {"on_each_member's_sign": {"agree": 3, "disagree": 0}, "on_each_pair's_order": {"agree": 3, "disagree": 0}, "mean_difference": -1.24, "mean_absolute_difference_as_percent_of_the_mean_size": 28.6, "mean_absolute_difference_in_changes_between_members_as_percent_of_their_mean_size": 326.5}}}]}